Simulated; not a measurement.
{"series": "Single impacts of Ar on β-Si₃N₄(0001) with 6.0 NH₂ and 6.0 NH per nm², after 4.0 exchanges per nm² of NH₂ for Cl, along the normal, aimed at a point 0.1 Å from the highest Si atom", "what_changes": "the impact's energy", "about": "These values are gathered from the members' own records, and the series may have further members that aren't given here. A pair of members is compared in the methods that have both. The methods disagree on it if two put it in opposite orders, each by more than any stated margin, and it's otherwise too close to tell if one is within that margin. Signs are counted likewise. A percentage is null where the mean size is within the margin. Agreement between methods doesn't show that they're right.", "quantities": [{"quantity": "the share of its energy that the projectile takes away, in %", "methods_and_checks": ["Each value is from one trajectory of a neutral atom into a slab at rest, by Born–Oppenheimer dynamics in VASP in the functional that is named. It hasn't been checked against measurements. The periodic cells are small, which can change what leaves and the damage. Such cells were tested against much larger ones with Ar, on a learned potential. Where either cell lost an atom off its top, both lost as many in about 70%. The counts of broken bonds differed by 28% of their mean. Bonds are judged by distance."], "members": [{"member": "25 eV", "note": "In r²SCAN: The Ar is reflected, and keeps 4.73 eV (18.9% of its energy). Nothing else leaves within 254 fs. No bond is left broken or new. Its own record lists a doubt.", "r²SCAN": 18.9}, {"member": "50 eV", "note": "In r²SCAN: The Ar is reflected, and keeps 2.62 eV (5.2% of its energy). Knocked off the top: H₂. Once relaxed, atoms of the slab that have moved by over 1 Å: 1 Si, 3 N and 1 H (the deepest began 1.5 Å beneath the host's top), of which 1 took a like atom's place. The furthest move is 3.50 Å. Bonds between its remaining atoms that are broken: 2 Si–N. New ones: 3 Si–N and 1 N–N (1.45 to 2.26 Å). Its own record lists a doubt.", "r²SCAN": 5.2}]}, {"quantity": "the projectile's greatest depth beneath the host's highest atom, in Å", "methods_and_checks": ["Each value is from one trajectory of a neutral atom into a slab at rest, by Born–Oppenheimer dynamics in VASP in the functional that is named. It hasn't been checked against measurements."], "members": [{"member": "25 eV", "note": "Its own record lists a doubt.", "r²SCAN": 0.15}, {"member": "50 eV", "note": "Its own record lists a doubt.", "r²SCAN": 0.44}]}, {"quantity": "the greatest kinetic energy of any of the slab's atoms, in eV", "methods_and_checks": ["Each value is from one trajectory of a neutral atom into a slab at rest, by Born–Oppenheimer dynamics in VASP in the functional that is named. It hasn't been checked against measurements."], "members": [{"member": "25 eV", "note": "Its own record lists a doubt.", "r²SCAN": 6.07}, {"member": "50 eV", "note": "Its own record lists a doubt.", "r²SCAN": 12.08}]}, {"quantity": "the potential energy at the step with the greatest force on the projectile, in eV", "methods_and_checks": ["Single points in VASP on structures from one r²SCAN trajectory for each member, counted from the slab at rest and the projectile far away. All the methods share those structures, and what an impact leaves is partly chance, so their agreement doesn't make a jump between members a trend. No such energy has been checked against a measurement."], "members": [{"member": "25 eV", "note": "Its own record lists a doubt.", "r²SCAN": 6.33, "r²SCAN+rVV10": 6.19, "PBEsol": 5.87, "RPBE": 6.69}, {"member": "50 eV", "note": "Its own record lists a doubt.", "r²SCAN": 23.8, "r²SCAN+rVV10": 23.58, "PBEsol": 22.48, "RPBE": 24.51}], "agreement": {"margin": 0.2, "all methods": {"on_each_member's_sign": {"agree": 2, "disagree": 0}, "on_each_pair's_order": {"agree": 1, "disagree": 0}}, "r²SCAN+rVV10 against r²SCAN": {"on_each_member's_sign": {"agree": 2, "disagree": 0}, "on_each_pair's_order": {"agree": 1, "disagree": 0}, "mean_difference": -0.18, "mean_absolute_difference_as_percent_of_the_mean_size": 1.2, "mean_absolute_difference_in_changes_between_members_as_percent_of_their_mean_size": 0.5}, "PBEsol against r²SCAN": {"on_each_member's_sign": {"agree": 2, "disagree": 0}, "on_each_pair's_order": {"agree": 1, "disagree": 0}, "mean_difference": -0.89, "mean_absolute_difference_as_percent_of_the_mean_size": 5.9, "mean_absolute_difference_in_changes_between_members_as_percent_of_their_mean_size": 4.9}, "RPBE against r²SCAN": {"on_each_member's_sign": {"agree": 2, "disagree": 0}, "on_each_pair's_order": {"agree": 1, "disagree": 0}, "mean_difference": 0.535, "mean_absolute_difference_as_percent_of_the_mean_size": 3.6, "mean_absolute_difference_in_changes_between_members_as_percent_of_their_mean_size": 2.0}}}]}